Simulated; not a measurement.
{"formula": "CsZnBe3F9", "space_group": "P-6c2", "property": "effective masses", "method": {"name": "r²SCAN without spin–orbit coupling or phonons, as the bare bands' conductivity masses, averaged over each edge's carriers at 300 K", "program": "The DFT code and BoltzTraP2 26.3.1", "known_error": "We have no test on bands as narrow as its holes', whose masses depend strongly on the functional, and whose real carriers often hop as small polarons, while in our tests the electrons' masses of 12 semiconductors were 8% off HSE06's."}, "notes": ["A carrier's mass is the harmonic mean over directions.", "The distance to the next band is the least at one k-point, among the states within 0.1 eV of the edge.", "Values are capped at 50 mₑ. A heavier mass is only rough, and the interpolation's noise can make it far too light.", "The remaining notes are on the crystal's structure and ground state.", "The gap of a halide in r²SCAN is typically 25 to 35% too narrow, by our tests."], "caution": "Some of these results are doubtful; see the notes after them.", "values": {"electron_mass_mₑ": 0.61, "electron_masses_by_direction_mₑ": {"in the ab plane": 0.64, "along c": 0.57}, "electron_density_of_states_mass_mₑ": 0.61, "effective_density_of_conduction_states_at_300_K_per_cm3": 1.2e+19, "conduction_bottom_at": "Γ", "distance_to_the_next_conduction_band_eV": 1.2, "hole_mass_mₑ": 24, "hole_masses_by_direction_mₑ": {"in the ab plane": "over 50", "along c": 9.2}, "hole_density_of_states_mass_mₑ": 24, "effective_density_of_valence_states_at_300_K_per_cm3": 2.9e+21, "valence_top_at": "M", "distance_to_the_next_valence_band_eV": 0.0}, "structure": {"cell": {"a": 6.805, "c": 9.757}, "sites": [["Cs", "2a", 0, 0, 0], ["Zn", "2c", "1/3", "2/3", 0], ["Be", "6k", 0.467, 0.0566, 0.25], ["F", "6k", 0.4267, 0.2683, 0.25], ["F", "12l", 0.0808, 0.4372, 0.1206]], "relaxed_in": "r²SCAN", "starting_structure": "a guess, made by putting other elements into another crystal's structure, and relaxing or resizing it with learned potentials"}, "ground_state": {"method": "r²SCAN", "program": "dft", "energy_above_hull_meV_per_atom": 0, "magnetic_order": "none"}, "notes_on_the_results": {"notes": ["Holes, whose edge lies at M: 130 mₑ in the ab plane and 9.24 along c, with a harmonic mean of 24.4. Their density-of-states mass, with all bands and valleys, is 23.6 mₑ. At the edge's own wavevector, the next band lies 0.05 eV lower. Among the states within 0.1 eV of the edge, that vertical distance falls to zero.", "HSE06 puts the valence top at Γ, so the holes' masses may differ from these."]}, "run_times": {"this_property": ["r²SCAN single point with band energies, 5 runs (28 atoms, 48 k-points): from 6 s (bands at 21 k-points) to 41 s (bands at 320 k-points) on 16 vCPUs (AMD EPYC), summing to 1.7 min.", "BoltzTraP2, band interpolation and Boltzmann transport (28 atoms, 5 bands, 64 irreducible k-points): 3 s on 4 vCPUs (Intel Xeon).", "Together these used 27 vCPU-minutes."]}}